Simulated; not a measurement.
{"reaction": "WF6 + GeH4 → WHF5 + GeH3F", "what": "Exchange of ligands in the gas: F on W changes places with H on the Ge of GeH4.", "about": "One reaction of two uncharged molecules in the gas. The first is a precursor for atomic layer or chemical vapour deposition, a fragment of one or the product of its earlier exchanges, and the other a co-reactant, etchant, by-product or radical that it may meet. Such reactions run where doses overlap, and are only analogues of those on a surface. The reaction was listed by rule, so the same pair may react faster in another way, and its molecules may never have been made. Each is taken as a monomer, though some, such as BH3 and many of Al's, dimerise. Formulas show which atoms are joined, and no multiple bonds.", "method": {"program": "PySCF 2.15.1, in Gaussian basis sets with density fitting. Elements beyond Kr have scalar-relativistic core potentials, and lighter ones no relativity.", "search": "The learned potential OrbMol-v2 searched each molecule's shapes, conformers and spins. It sought the path from random guesses with the bonds half made, and by drawing the free molecules together, and followed each saddle down on both sides. Isomers of one complex are taken to interconvert freely.", "structures": "The lowest few forms of each molecule and the lowest path's saddles were relaxed in ωB97X-D3(BJ), in def2-TZVP with def2-SVP on C and H. So were that path's intermediates, and the reactants' complex and the deepest one where the potential binds them by over 34 kJ/mol, in one whole spin. That functional also gave the harmonic vibrations (by finite differences), the dipoles, the Mayer bond orders and the Hirshfeld charges, whose free atoms are spherical, spin-restricted Hartree–Fock ones.", "energies": "Single points on those structures in def2-TZVPD, with no counterpoise correction. ωB97M-V is the main method, and each molecule has the spin that is lowest in it. Open shells are unrestricted, and so is a singlet saddle, pair's complex or molecule with a partly filled d shell, where ωB97X-D3(BJ) finds that lower. Those states were tested for stability only in that functional, from which the others start. The d⁰ molecules of Cr, Ru and Os were tested too, unless a doubt says otherwise, but are taken as open shells only where all four functionals prefer that by 8 kJ/mol or more, since exact exchange favours it. Other singlet molecules are restricted and untested. r²SCAN has no exact exchange, and usually puts barriers too low. Spin–orbit coupling is left out, but for the levels of free O, OH and halogen atoms, which are from separate first-order PBE0 runs in our DFT code.", "CCSD(T)": "On restricted Hartree–Fock orbitals with a frozen core, in def2-TZVPP, plus MP2's change on going to def2-QZVPP. It isn't extrapolated to a complete basis. Transition metals' outer s and p shells, and the d shells of Ga to Br and In to I, are correlated in these valence bases with no counterpoise correction, which overbinds their saddles and complexes (by up to 26 kJ/mol, or 39%, in a few tests in MP2).", "thermal_terms": "Ideal gases at 1 bar, of rigid rotors with unscaled harmonic vibrations, each in one conformer. The entropy of modes under about 100 cm⁻¹ is damped by Grimme's formula. All the methods share these terms.", "rates": "Transition-state theory from the free reactants over each saddle, with Eckart's tunnelling. That is in series with their meeting, as hard spheres 5 Å across, and with the products' parting, by detailed balance with such a meeting (or for a single product, with its falling apart at kT/h). They're forward rates, in the limit of high pressure, with any complex in a steady state. An error of 10 kJ/mol changes one eightfold at 300 °C. The shared entropies' error can be tenfold too, and isn't in the spread."}, "known_errors": ["Against measurements on small molecules, ωB97M-V missed three of our five marks. Its reaction enthalpies are off by 7 kJ/mol on average (8%) in 27 cases with no transition metal, which passed, and by 20 (24%) in 14 with one, which missed. Its 16 rates of abstraction are off threefold on average, which passed. Its 12 other rates are off twentyfold, and their changes between like cases by 106%, which missed. The worst are its only two of transition metals: Ti(NMe2)4 with NH3 is ten million times too slow, for no known reason, and Fe(CO)4 with H2, which changes spin, 20,000 times too fast. Its 20 activation energies are off by 7 kJ/mol (42%), which missed. In that order CCSD(T), which lacks that Ti case, is off by 6%, 16%, elevenfold, eightfold and 21%. Four more cases have no calculated rate. Nearly all the rates are of silanes and germanes, and none is of Mo, W, Ru, Rh or Ir, nor of an exchange between centres, a silylation, an addition to an oxo or a transfer of O.", "In 47 random cases with a rate, most of them small, a separate search from other random starts gave one over ten times higher in 1 (2%), by 300,000 times, and over ten times lower in 2.", "DFT refines only the potential's lowest saddle for a stage, unless that fails. "], "molecules": {"WF6": {"spin": "singlet", "reacting_bonds": ["W–F 1.84 Å, order 1.09"], "charges_e": ["W +0.99"], "dipole_D": 0.0, "symmetry_number": 24}, "GeH4": {"spin": "singlet", "reacting_bonds": ["Ge–H 1.53 Å, order 0.96"], "charges_e": ["Ge +0.24"], "dipole_D": 0.0, "symmetry_number": 12}, "WHF5": {"spin": "singlet", "reacting_bonds": ["W–H 1.71 Å, order 0.95"], "charges_e": ["W +0.91"], "dipole_D": 0.73, "symmetry_number": 1}, "GeH3F": {"spin": "singlet", "reacting_bonds": ["Ge–F 1.75 Å, order 0.92"], "charges_e": ["Ge +0.41"], "dipole_D": 2.18, "symmetry_number": 3}}, "reaction_enthalpy_at_298_K_kJ_mol": {"ωB97M-V": 115.6, "PW6B95-D3(BJ)": 116.2, "PBE0-D3(BJ)": 119.8, "r²SCAN-D4": 132.8, "CCSD(T)": 116.3, "range": "17.2 kJ/mol, 14% of their mean size", "signs": "agree"}, "of_which_zero_point_kJ_mol": 2.2, "reaction_entropy_at_298_K_J_mol_K": 51.5, "ωB97M-V_reaction_free_energy_at_1_bar_kJ_mol": {"100 °C": 96.7, "200 °C": 92.1, "300 °C": 87.6, "400 °C": 83.2}, "paths": [{"whole_spin": "singlet", "tries": 192, "path": "The lowest found. A lower one may exist.", "stages": [{"saddle_between": "the reactants' complex and the products' complex, by descents in DFT", "imaginary_mode_cm-1": "297i", "enthalpy_over_the_free_reactants_at_298_K_kJ_mol": {"ωB97M-V": 138.5, "PW6B95-D3(BJ)": 130.4, "PBE0-D3(BJ)": 136.5, "r²SCAN-D4": 136.0, "CCSD(T)": 137.5, "range": "8.1 kJ/mol, 6% of their mean size", "signs": "agree"}, "of_which_zero_point_kJ_mol": 9.0, "entropy_at_298_K_J_mol_K": -127.9, "parting": ["W–F 2.06 Å, order 0.56", "Ge–H 1.79 Å, order 0.35"], "forming": ["W–H 1.79 Å, order 0.57", "Ge–F 2.04 Å, order 0.36"], "other_bonds_between_the_two": ["W–Ge 3.14 Å, order 0.16"], "charge_on_the_first_reactants_atoms_e": -0.21, "structure_Å": "W 0.00 0.00 0.00; F -1.85 0.86 0.28; F -1.21 -1.39 0.08; F 0.97 -1.33 -0.86; F -0.05 -0.06 1.85; F 1.76 0.53 0.30; F -0.29 0.70 -1.67; Ge -1.29 2.67 1.03; H -2.45 2.42 2.00; H -1.62 3.46 -0.23; H -0.12 3.26 1.84; H 0.07 1.76 0.30"}], "lowest_complexes_found": [{"what": "the products' complex", "enthalpy_over_the_free_reactants_at_298_K_kJ_mol": {"ωB97M-V": 71.5, "PW6B95-D3(BJ)": 72.4, "PBE0-D3(BJ)": 84.2, "r²SCAN-D4": 89.6, "range": "18.1 kJ/mol, 23% of their mean size", "signs": "agree"}, "entropy_at_298_K_J_mol_K": -114.1, "parting": ["W–F 2.28 Å, order 0.27", "Ge–H 3.97 Å, order 0.00"], "forming": ["W–H 1.68 Å, order 0.94", "Ge–F 1.82 Å, order 0.67"], "charge_on_the_first_reactants_atoms_e": -0.28}]}], "rates": {"°C": [100, 200, 300, 400], "log10_rate_constant_cm3_per_molecule_and_s": {"ωB97M-V": [-32.5, -28.3, -25.6, -23.6], "PW6B95-D3(BJ)": [-31.4, -27.4, -24.8, -23.0], "PBE0-D3(BJ)": [-32.3, -28.1, -25.4, -23.5], "r²SCAN-D4": [-32.2, -28.0, -25.3, -23.4], "CCSD(T)": [-32.4, -28.2, -25.5, -23.5], "range": [1.1, 0.9, 0.8, 0.6]}, "ωB97M-V_log10_chance_per_collision": [-23.0, -18.8, -16.1, -14.2], "ωB97M-V_limited_at_300_°C_by": "a saddle", "ωB97M-V_tunnelling_factor_at_the_highest_saddle": [1.1, 1.0, 1.0, 1.0]}, "run_times": ["search over shapes, conformers and spins, with the learned potential OrbMol-v2, 4 runs (5 to 7 atoms): 10 to 25 s each on 4 vCPUs (AMD EPYC, Intel Xeon).", "ωB97X-D3(BJ) relaxations and vibrations, and single points in four functionals, in PySCF, 2 runs (7 atoms): 213 to 278 s each on 8 vCPUs (AMD EPYC, Intel Xeon).", "ωB97X-D3(BJ) relaxations and vibrations, and single points in four functionals, in PySCF, 2 runs (5 atoms): 24 to 65 s each on 4 vCPUs (AMD EPYC, Intel Xeon).", "search for a reaction's path, with the learned potential OrbMol-v2, 2 runs (12 atoms): 291 to 304 s each on 16 vCPUs (AMD EPYC, Intel Xeon).", "ωB97X-D3(BJ) saddle search and vibrations, and single points in four functionals, in PySCF (12 atoms): 1,680 s on 16 vCPUs (AMD EPYC).", "ωB97X-D3(BJ) relaxation of a complex, its vibrations, and single points in four functionals, in PySCF (12 atoms): 811 s on 16 vCPUs (AMD EPYC).", "CCSD(T) in a triple-zeta basis, and MP2 in that and a quadruple-zeta one, in PySCF (12 atoms): 2,584 s on 32 vCPUs (AMD EPYC).", "CCSD(T) in a triple-zeta basis, and MP2 in that and a quadruple-zeta one, in PySCF (7 atoms): 630 s on 16 vCPUs (AMD EPYC).", "CCSD(T) in a triple-zeta basis, and MP2 in that and a quadruple-zeta one, in PySCF, 2 runs (5 atoms): 44 to 47 s each on 4 vCPUs (AMD EPYC, Intel Xeon).", "CCSD(T) in a triple-zeta basis, and MP2 in that and a quadruple-zeta one, in PySCF (7 atoms): 506 s on 8 vCPUs (Intel Xeon)."]}